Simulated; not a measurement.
{"formula": "SrPtGeSi", "space_group": "Cmcm", "property": "orbital make-up of the electronic states", "method": {"name": "r²SCAN, with Löwdin's projections of the states", "program": "our DFT code", "known_error": "In our tests on 61 crystals, our DFT code and VASP agreed within 0.05 eV on a centre and 1 point on a share nine times in ten, but another choice of orbitals often changes a share by 10 to 60% of itself, and typically moves a centre by 0.1 eV, or by 0.3 for an early metal's d and 0.7 for a metal's p."}, "notes": ["Our DFT code projects the states on free atoms' orbitals, made orthogonal by Löwdin's method, and our own script averages over energy, so counts and shares are approximate.", "A shell's centre is the mean energy of the middle 80% of its filled states, over all its element's atoms, and its marks are the means around their 10% and 90% points. Its count includes its share of the bonds, so a formally empty shell has one too.", "Energies are from the Fermi level, and states are counted down to −12 eV, or −17 for Ge 4s, Ge 4p and Si 3p. A shell may have gaps between its marks, so its centre is a mean and needn't be a level. Weight in a distant band can pull a mark far out, and the centre too.", "Densities of states are of both spins, and are converged to about 5%, except beside narrow peaks and in dips. Those at the Fermi level are averaged over about 0.1 eV, so beside a steep edge they take in its tail.", "The rest of the states lies in shells that aren't named, such as most elements' outer s, or in no orbital, as between the atoms. Most metals' empty p shells aren't projected on, so their neighbours' counts and shares take in part of that weight.", "The empty d shell of Sr is projected on for the shares, and not for the counts.", "The d shell of Sr is wide enough to take in part of the neighbours' states, so its weight at the Fermi level can be too high.", "These states are calculated without spin–orbit coupling, which would split Pt 5d."], "values": {"filled_shells": {"Pt 5d": {"electrons_per_atom": 9.0, "centre_eV": -4.26, "lower_mark_eV": -6.2, "upper_mark_eV": -2.3}, "Ge 4s": {"electrons_per_atom": 1.5, "centre_eV": -8.66, "lower_mark_eV": -10.7, "upper_mark_eV": -3.5}, "Ge 4p": {"electrons_per_atom": 3.2, "centre_eV": -2.74, "lower_mark_eV": -6.6, "upper_mark_eV": -0.6}, "Si 3p": {"electrons_per_atom": 2.9, "centre_eV": -3.76, "lower_mark_eV": -7.4, "upper_mark_eV": -0.6}}, "states_at_the_fermi_level_per_eV_per_atom": 0.39, "mean_states_per_eV_per_atom_in_ranges_from_the_fermi_level": {"−1.5 to 0 eV": 0.44, "−0.3 to 0 eV": 0.43, "0 to 0.3 eV": 0.35, "0 to 1.5 eV": 0.3}, "shares_at_the_fermi_level_percent": {"Si 3p": 23, "Ge 4p": 23, "Sr 4d": 22, "Pt 5d": 16, "Ge 4s": 4, "the rest": 10}, "states_at_the_fermi_level_per_eV_per_atom_of_its_element": {"Sr 4d": 0.35, "Pt 5d": 0.26, "Ge 4s": 0.064, "Ge 4p": 0.37, "Si 3p": 0.37}}, "structure": {"cell": {"a": 4.431, "b": 17.636, "c": 4.242}, "sites": [["Sr", "4c", 0, 0.1076, 0.25], ["Pt", "4c", 0, 0.3156, 0.25], ["Ge", "4c", 0, 0.4591, 0.25], ["Si", "4c", 0, 0.7511, 0.25]], "relaxed_in": "r²SCAN", "starting_structure": "a guess, made by putting other elements into another crystal's structure, and relaxing or resizing it with learned potentials"}, "ground_state": {"method": "r²SCAN", "program": "our DFT code", "energy_above_hull_meV_per_atom": 0, "magnetic_order": "none"}, "notes_on_the_results": {"notes": ["Within 1.5 eV of the Fermi level the density of states, per eV and atom and averaged over about 0.1 eV, is highest (0.52) at the lower end of that range. Within 1.5 eV of the Fermi level it is lowest (0.24) at +1.05 eV."]}, "run_times": {"this_property": ["Our DFT code, r²SCAN single point with density of states, 2 runs (8 atoms, 576 k-points, 3,600-point k-mesh for the density of states): 32 to 37 s each on 16 vCPUs (AMD EPYC).", "Of these, the runs added for the analysis of the shells (methods run: r²SCAN) used 9.9 vCPU-minutes.", "Of these, the runs added for the analysis of the Fermi level (methods run: r²SCAN) used 8.5 vCPU-minutes.", "A calculation may also rest on runs that weren't added for it."]}}